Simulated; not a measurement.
{"series": "Reactions at a model of a hydride on nitride (silicon nitride, as SiH(NH2)3), at its Si–H: exchange", "what_changes": "the molecule", "about": "These values are gathered from the members' own records, and the series may have further members that aren't given here. A pair of members is compared in the methods that have both. The methods disagree on it if two put it in opposite orders, each by more than any stated margin, and it's otherwise too close to tell if one is within that margin. Signs are counted likewise. A percentage is null where the mean size is within the margin. Agreement between methods doesn't show that they're right.", "quantities": [{"quantity": "the reaction's enthalpy at 298 K, in kJ/mol", "methods_and_checks": ["Single points in def2-TZVPD in PySCF, on ωB97X-D3(BJ) structures (or in a few cases ωB97X-V's) that the learned potential OrbMol-v2 proposed, with harmonic thermal terms. Each is one reaction of free molecules in the gas, which was listed by rule, and the pair may react faster in another way. Against measurements on small molecules, ωB97M-V missed three of our five marks. Its reaction enthalpies are off by 7 kJ/mol on average (8%) in 27 cases with no transition metal, which passed, and by 20 (24%) in 14 with one, which missed. Its 16 rates of abstraction are off threefold on average, which passed. Its 12 other rates are off twentyfold, and their changes between like cases by 106%, which missed. The worst are its only two of transition metals: Ti(NMe2)4 with NH3 is ten million times too slow, for no known reason, and Fe(CO)4 with H2, which changes spin, 20,000 times too fast. Its 20 activation energies are off by 7 kJ/mol (42%), which missed. In that order CCSD(T), which lacks that Ti case, is off by 6%, 16%, elevenfold, eightfold and 21%. Four more cases have no calculated rate. Nearly all the rates are of silanes and germanes, and none is of Mo, W, Ru, Rh or Ir, nor of an exchange between centres, a silylation, an addition to an oxo or a transfer of O. The second reactant is a small molecule that stands for one site of a surface, and its other groups only cap the bonds that would go on into the solid. It's free in the gas, so it lacks the solid's stiffness, crowding and neighbouring sites, and a cap that bends round and binds can set a value or a trend. Each molecule is taken as a monomer, though some dimerise, as many of Al's do. No site's model was checked against a measurement on a surface. So a small difference between two sites may be chance."], "members": [{"member": "Al(CH3)3 + SiH(NH2)3 → AlH(CH3)2 + Si(CH3)(NH2)3", "note": "The pair has a bound form at -117 kJ/mol in ωB97M-V, far under both the free reactants and the products. Unless only a cap holds that, the molecule may stay on the site instead, or react in another way.", "ωB97M-V": -5.0, "PW6B95-D3(BJ)": -2.8, "PBE0-D3(BJ)": -4.4, "r²SCAN-D4": -3.6}, {"member": "Al(CH3CH(CH3)O)(CH3)2 + SiH(NH2)3 → AlH(CH3)2 + Si(NH2)3(OCH(CH3)2)", "note": "Its own record has doubts.", "ωB97M-V": 20.2, "PW6B95-D3(BJ)": 23.1, "PBE0-D3(BJ)": 21.9, "r²SCAN-D4": 23.4}, {"member": "Al(CH3CH(CH3)O)(CH3)2 + SiH(NH2)3 → AlH(CH3CH(CH3)O)(CH3) + Si(CH3)(NH2)3", "note": "The pair has a bound form at -124 kJ/mol in ωB97M-V, far under both the free reactants and the products. Unless only a cap holds that, the molecule may stay on the site instead, or react in another way.", "ωB97M-V": -4.1, "PW6B95-D3(BJ)": -2.2, "PBE0-D3(BJ)": -3.7, "r²SCAN-D4": -2.8}, {"member": "C6H5NH2 + SiH(NH2)3 → H2 + Si(NH2)3(NHC6H5)", "ωB97M-V": -67.9, "PW6B95-D3(BJ)": -65.7, "PBE0-D3(BJ)": -64.1, "r²SCAN-D4": -71.0}, {"member": "CH3C(O)OH + SiH(NH2)3 → H2 + Si(NH2)3(OC(O)(CH3))", "ωB97M-V": -110.4, "PW6B95-D3(BJ)": -107.9, "PBE0-D3(BJ)": -101.3, "r²SCAN-D4": -114.0}, {"member": "CH3CH2OH + SiH(NH2)3 → H2 + Si(NH2)3(OCH2CH3)", "ωB97M-V": -112.5, "PW6B95-D3(BJ)": -109.9, "PBE0-D3(BJ)": -104.3, "r²SCAN-D4": -116.7}, {"member": "CH3CH2SH + SiH(NH2)3 → H2 + Si(NH2)3(SCH2CH3)", "ωB97M-V": -55.0, "PW6B95-D3(BJ)": -57.0, "PBE0-D3(BJ)": -57.4, "r²SCAN-D4": -61.7}, {"member": "CoCp(CO)2 + SiH(NH2)3 → CoH(CO)2 + Si(NH2)3(cyclo[CHCHCHCHCH]) (Cp is cyclopentadienyl, C5H5) (CoH(CO)2 as a triplet)", "note": "Its own record has doubts.", "ωB97M-V": 174.4, "PW6B95-D3(BJ)": 191.6, "PBE0-D3(BJ)": 181.3, "r²SCAN-D4": 232.7}, {"member": "CoCp2 + SiH(NH2)3 → CoHCp + Si(NH2)3(cyclo[CHCHCHCHCH]) (Cp is cyclopentadienyl, C5H5) (CoHCp as a quartet)", "note": "Its own record has doubts.", "ωB97M-V": 133.4, "PW6B95-D3(BJ)": 151.9, "PBE0-D3(BJ)": 130.1, "r²SCAN-D4": 182.2}, {"member": "H2O + SiH(NH2)3 → H2 + Si(OH)(NH2)3", "ωB97M-V": -108.7, "PW6B95-D3(BJ)": -107.2, "PBE0-D3(BJ)": -101.2, "r²SCAN-D4": -114.1}, {"member": "HCl + SiH(NH2)3 → H2 + SiCl(NH2)3", "ωB97M-V": -105.3, "PW6B95-D3(BJ)": -105.2, "PBE0-D3(BJ)": -103.3, "r²SCAN-D4": -110.7}, {"member": "HF + SiH(NH2)3 → H2 + SiF(NH2)3", "ωB97M-V": -157.3, "PW6B95-D3(BJ)": -156.9, "PBE0-D3(BJ)": -148.2, "r²SCAN-D4": -164.8}, {"member": "HN(CH3)2 + SiH(NH2)3 → H2 + Si(NH2)3(N(CH3)2)", "ωB97M-V": -62.5, "PW6B95-D3(BJ)": -59.5, "PBE0-D3(BJ)": -57.5, "r²SCAN-D4": -64.4}, {"member": "Hf(CH3)2Cp2 + SiH(NH2)3 → HfH(CH3)2Cp + Si(NH2)3(cyclo[CHCHCHCHCH]) (Cp is cyclopentadienyl, C5H5)", "ωB97M-V": 176.9, "PW6B95-D3(BJ)": 190.0, "PBE0-D3(BJ)": 172.4, "r²SCAN-D4": 171.3}, {"member": "Hf(CH3)2Cp2 + SiH(NH2)3 → HfH(CH3)Cp2 + Si(CH3)(NH2)3 (Cp is cyclopentadienyl, C5H5)", "ωB97M-V": -19.8, "PW6B95-D3(BJ)": -17.2, "PBE0-D3(BJ)": -21.2, "r²SCAN-D4": -19.0}, {"member": "Hf(CH3O)(MeCp)2(CH3) + SiH(NH2)3 → HfH(CH3O)(MeCp)(CH3) + Si(NH2)3(cyclo[C(CH3)CHCHCHCH]) (MeCp is methylcyclopentadienyl, C6H7)", "ωB97M-V": 162.0, "PW6B95-D3(BJ)": 177.2, "PBE0-D3(BJ)": 157.4, "r²SCAN-D4": 158.0}, {"member": "Hf(CH3O)(MeCp)2(CH3) + SiH(NH2)3 → HfH(CH3O)(MeCp)2 + Si(CH3)(NH2)3 (MeCp is methylcyclopentadienyl, C6H7)", "ωB97M-V": -25.8, "PW6B95-D3(BJ)": -22.8, "PBE0-D3(BJ)": -28.4, "r²SCAN-D4": -26.4}, {"member": "Hf(CH3O)(MeCp)2(CH3) + SiH(NH2)3 → HfH(MeCp)2(CH3) + Si(NH2)3(OCH3) (MeCp is methylcyclopentadienyl, C6H7)", "note": "Its own record has doubts.", "ωB97M-V": 28.0, "PW6B95-D3(BJ)": 34.1, "PBE0-D3(BJ)": 29.5, "r²SCAN-D4": 33.5}, {"member": "Hf(CH3O)3Cp + SiH(NH2)3 → HfH(CH3O)2Cp + Si(NH2)3(OCH3) (Cp is cyclopentadienyl, C5H5)", "note": "Its own record has doubts.", "ωB97M-V": 27.9, "PW6B95-D3(BJ)": 34.5, "PBE0-D3(BJ)": 32.8, "r²SCAN-D4": 34.2}, {"member": "Hf(CH3O)3Cp + SiH(NH2)3 → HfH(CH3O)3 + Si(NH2)3(cyclo[CHCHCHCHCH]) (Cp is cyclopentadienyl, C5H5)", "ωB97M-V": 140.7, "PW6B95-D3(BJ)": 150.9, "PBE0-D3(BJ)": 139.1, "r²SCAN-D4": 141.9}, {"member": "Hf(MeCp)2(CH3)2 + SiH(NH2)3 → HfH(MeCp)(CH3)2 + Si(NH2)3(cyclo[C(CH3)CHCHCHCH]) (MeCp is methylcyclopentadienyl, C6H7)", "ωB97M-V": 191.2, "PW6B95-D3(BJ)": 205.8, "PBE0-D3(BJ)": 186.6, "r²SCAN-D4": 185.5}, {"member": "Hf(MeCp)2(CH3)2 + SiH(NH2)3 → HfH(MeCp)2(CH3) + Si(CH3)(NH2)3 (MeCp is methylcyclopentadienyl, C6H7)", "ωB97M-V": -20.9, "PW6B95-D3(BJ)": -18.4, "PBE0-D3(BJ)": -23.1, "r²SCAN-D4": -20.3}, {"member": "Hf(N(CH3)2)3Cp + SiH(NH2)3 → HfH(N(CH3)2)2Cp + Si(NH2)3(N(CH3)2) (Cp is cyclopentadienyl, C5H5)", "ωB97M-V": 13.0, "PW6B95-D3(BJ)": 18.2, "PBE0-D3(BJ)": 16.3, "r²SCAN-D4": 18.5}, {"member": "Hf(N(CH3)2)3Cp + SiH(NH2)3 → HfH(N(CH3)2)3 + Si(NH2)3(cyclo[CHCHCHCHCH]) (Cp is cyclopentadienyl, C5H5)", "ωB97M-V": 150.9, "PW6B95-D3(BJ)": 160.0, "PBE0-D3(BJ)": 144.5, "r²SCAN-D4": 145.2}, {"member": "Hf(N(CH3)2)4 + SiH(NH2)3 → HfH(N(CH3)2)3 + Si(NH2)3(N(CH3)2)", "ωB97M-V": 19.9, "PW6B95-D3(BJ)": 24.4, "PBE0-D3(BJ)": 25.3, "r²SCAN-D4": 25.3}, {"member": "HfCl4 + SiH(NH2)3 → HfHCl3 + SiCl(NH2)3", "note": "The pair has a bound form at -153 kJ/mol in ωB97M-V, far under both the free reactants and the products. Unless only a cap holds that, the molecule may stay on the site instead, or react in another way. Its own record has other doubts.", "ωB97M-V": 77.4, "PW6B95-D3(BJ)": 84.4, "PBE0-D3(BJ)": 82.7, "r²SCAN-D4": 86.0}, {"member": "HfCp2Cl2 + SiH(NH2)3 → HfHCp2Cl + SiCl(NH2)3 (Cp is cyclopentadienyl, C5H5)", "ωB97M-V": 51.9, "PW6B95-D3(BJ)": 57.1, "PBE0-D3(BJ)": 52.4, "r²SCAN-D4": 52.9}, {"member": "HfCp2Cl2 + SiH(NH2)3 → HfHCpCl2 + Si(NH2)3(cyclo[CHCHCHCHCH]) (Cp is cyclopentadienyl, C5H5)", "ωB97M-V": 149.1, "PW6B95-D3(BJ)": 163.1, "PBE0-D3(BJ)": 145.4, "r²SCAN-D4": 141.6}, {"member": "HfCpCl3 + SiH(NH2)3 → HfHCl3 + Si(NH2)3(cyclo[CHCHCHCHCH]) (Cp is cyclopentadienyl, C5H5)", "ωB97M-V": 189.3, "PW6B95-D3(BJ)": 200.4, "PBE0-D3(BJ)": 188.5, "r²SCAN-D4": 184.7}, {"member": "HfCpCl3 + SiH(NH2)3 → HfHCpCl2 + SiCl(NH2)3 (Cp is cyclopentadienyl, C5H5)", "ωB97M-V": 70.7, "PW6B95-D3(BJ)": 76.7, "PBE0-D3(BJ)": 74.4, "r²SCAN-D4": 76.5}, {"member": "HfI4 + SiH(NH2)3 → HfHI3 + SiI(NH2)3", "note": "Its own record has doubts.", "ωB97M-V": 87.4, "PW6B95-D3(BJ)": 99.5, "PBE0-D3(BJ)": 94.3, "r²SCAN-D4": 95.4}, {"member": "Mo(MeCp)(CO)2(NO) + SiH(NH2)3 → MoH(CO)2(NO) + Si(NH2)3(cyclo[C(CH3)CHCHCHCH]) (MeCp is methylcyclopentadienyl, C6H7)", "ωB97M-V": 303.5, "PW6B95-D3(BJ)": 315.6, "PBE0-D3(BJ)": 305.0, "r²SCAN-D4": 304.9}, {"member": "Mo(N(CH3)2)4 + SiH(NH2)3 → MoH(N(CH3)2)3 + Si(NH2)3(N(CH3)2) (MoH(N(CH3)2)3 as a triplet)", "ωB97M-V": 6.3, "PW6B95-D3(BJ)": 16.4, "PBE0-D3(BJ)": 6.6, "r²SCAN-D4": 3.3}, {"member": "MoCl5 + SiH(NH2)3 → MoHCl4 + SiCl(NH2)3", "note": "Its own record has doubts.", "ωB97M-V": -71.8, "PW6B95-D3(BJ)": -54.5, "PBE0-D3(BJ)": -59.1, "r²SCAN-D4": -48.4}, {"member": "MoF6 + SiH(NH2)3 → MoHF5 + SiF(NH2)3", "ωB97M-V": -56.7, "PW6B95-D3(BJ)": -52.6, "PBE0-D3(BJ)": -47.3, "r²SCAN-D4": -29.1}, {"member": "MoH2Cp2 + SiH(NH2)3 → MoH3Cp + Si(NH2)3(cyclo[CHCHCHCHCH]) (Cp is cyclopentadienyl, C5H5) (MoH3Cp as a triplet)", "note": "Its own record has doubts.", "ωB97M-V": 297.1, "PW6B95-D3(BJ)": 321.5, "PBE0-D3(BJ)": 300.2, "r²SCAN-D4": 293.7}, {"member": "MoO2(acac)2 + SiH(NH2)3 → MoH(O)2(acac) + Si(NH2)3(OC(CH3)(CHC(O)(CH3))) (acac is acetylacetonate, C5H7O2)", "note": "Its own record has doubts.", "ωB97M-V": 35.6, "PW6B95-D3(BJ)": 42.9, "PBE0-D3(BJ)": 43.2, "r²SCAN-D4": 58.3}, {"member": "MoO2Br2 + SiH(NH2)3 → MoH(O)2Br + SiBr(NH2)3", "ωB97M-V": 14.3, "PW6B95-D3(BJ)": 28.1, "PBE0-D3(BJ)": 25.8, "r²SCAN-D4": 32.9}, {"member": "MoOF4 + SiH(NH2)3 → MoH(O)F3 + SiF(NH2)3", "ωB97M-V": -60.6, "PW6B95-D3(BJ)": -55.6, "PBE0-D3(BJ)": -51.6, "r²SCAN-D4": -40.0}, {"member": "NH3 + SiH(NH2)3 → H2 + Si(NH2)4", "ωB97M-V": -64.3, "PW6B95-D3(BJ)": -61.5, "PBE0-D3(BJ)": -59.1, "r²SCAN-D4": -67.4}, {"member": "Ru(C2H5)Cp(CO)2 + SiH(NH2)3 → RuH(C2H5)(CO)2 + Si(NH2)3(cyclo[CHCHCHCHCH]) (Cp is cyclopentadienyl, C5H5)", "ωB97M-V": 164.0, "PW6B95-D3(BJ)": 168.3, "PBE0-D3(BJ)": 158.0, "r²SCAN-D4": 155.5}, {"member": "Ru(C2H5)Cp(CO)2 + SiH(NH2)3 → RuHCp(CO)2 + Si(NH2)3(CH2CH3) (Cp is cyclopentadienyl, C5H5)", "note": "Its own record has doubts.", "ωB97M-V": -71.4, "PW6B95-D3(BJ)": -65.4, "PBE0-D3(BJ)": -70.5, "r²SCAN-D4": -67.1}, {"member": "Ru(EtCp)(dmpd) + SiH(NH2)3 → RuH(EtCp) + Si(NH2)3(CH(C(CH2)(CH3))2) (dmpd is 2,4-dimethylpentadienyl, C7H11) (EtCp is ethylcyclopentadienyl, C7H9)", "note": "Its own record has doubts.", "ωB97M-V": 282.7, "PW6B95-D3(BJ)": 292.8, "PBE0-D3(BJ)": 294.6, "r²SCAN-D4": 303.9}, {"member": "Ru(EtCp)(dmpd) + SiH(NH2)3 → RuH(dmpd) + Si(NH2)3(cyclo[C(CH2CH3)CHCHCHCH]) (dmpd is 2,4-dimethylpentadienyl, C7H11) (EtCp is ethylcyclopentadienyl, C7H9)", "ωB97M-V": 297.2, "PW6B95-D3(BJ)": 301.9, "PBE0-D3(BJ)": 290.1, "r²SCAN-D4": 283.9}, {"member": "Ru(EtCp)2 + SiH(NH2)3 → RuH(EtCp) + Si(NH2)3(cyclo[C(CH2CH3)CHCHCHCH]) (EtCp is ethylcyclopentadienyl, C7H9)", "ωB97M-V": 353.8, "PW6B95-D3(BJ)": 365.3, "PBE0-D3(BJ)": 355.9, "r²SCAN-D4": 353.5}, {"member": "Ru(cyclo[CHCHCHCHN])(EtCp) + SiH(NH2)3 → RuH(EtCp) + Si(NH2)3(cyclo[NCHCHCHCH]) (EtCp is ethylcyclopentadienyl, C7H9)", "ωB97M-V": 188.0, "PW6B95-D3(BJ)": 195.6, "PBE0-D3(BJ)": 188.8, "r²SCAN-D4": 186.4}, {"member": "Ru(cyclo[CHCHCHCHN])(EtCp) + SiH(NH2)3 → RuH(cyclo[CHCHCHCHN]) + Si(NH2)3(cyclo[C(CH2CH3)CHCHCHCH]) (EtCp is ethylcyclopentadienyl, C7H9)", "ωB97M-V": 345.4, "PW6B95-D3(BJ)": 357.2, "PBE0-D3(BJ)": 346.7, "r²SCAN-D4": 344.1}, {"member": "Ru(dmpd)2 + SiH(NH2)3 → RuH(dmpd) + Si(NH2)3(CH(C(CH2)(CH3))2) (dmpd is 2,4-dimethylpentadienyl, C7H11)", "ωB97M-V": 235.2, "PW6B95-D3(BJ)": 241.3, "PBE0-D3(BJ)": 237.4, "r²SCAN-D4": 243.4}, {"member": "RuCp2 + SiH(NH2)3 → RuHCp + Si(NH2)3(cyclo[CHCHCHCHCH]) (Cp is cyclopentadienyl, C5H5)", "ωB97M-V": 339.0, "PW6B95-D3(BJ)": 349.8, "PBE0-D3(BJ)": 340.3, "r²SCAN-D4": 339.3}, {"member": "Si(CH3)2(N(CH3)2)2 + SiH(NH2)3 → SiH(CH3)2(N(CH3)2) + Si(NH2)3(N(CH3)2)", "ωB97M-V": -0.7, "PW6B95-D3(BJ)": -0.7, "PBE0-D3(BJ)": -1.2, "r²SCAN-D4": -1.6}, {"member": "Si(CH3)3(N(CH3)2) + SiH(NH2)3 → SiH(CH3)3 + Si(NH2)3(N(CH3)2)", "ωB97M-V": -14.0, "PW6B95-D3(BJ)": -15.0, "PBE0-D3(BJ)": -15.0, "r²SCAN-D4": -15.3}, {"member": "Si(CH3)3(NHSi(CH3)3) + SiH(NH2)3 → SiH(CH3)3 + Si(CH3)3(NHSi(NH2)3)", "ωB97M-V": -15.5, "PW6B95-D3(BJ)": -15.2, "PBE0-D3(BJ)": -15.9, "r²SCAN-D4": -17.3}, {"member": "Si(CH3)3(OCH3) + SiH(NH2)3 → SiH(CH3)3 + Si(NH2)3(OCH3)", "ωB97M-V": -13.8, "PW6B95-D3(BJ)": -14.1, "PBE0-D3(BJ)": -14.4, "r²SCAN-D4": -14.7}, {"member": "Si(OCH3)3(CH2CH2CH3) + SiH(NH2)3 → SiH(OCH3)2(CH2CH2CH3) + Si(NH2)3(OCH3)", "note": "Its own record has doubts.", "ωB97M-V": 1.9, "PW6B95-D3(BJ)": 3.0, "PBE0-D3(BJ)": 1.0, "r²SCAN-D4": 1.2}, {"member": "SiCl(CH3)3 + SiH(NH2)3 → SiH(CH3)3 + SiCl(NH2)3", "ωB97M-V": -1.6, "PW6B95-D3(BJ)": -1.7, "PBE0-D3(BJ)": -1.8, "r²SCAN-D4": -2.5}, {"member": "SiCl3(CH2CH2CH3) + SiH(NH2)3 → SiHCl2(CH2CH2CH3) + SiCl(NH2)3", "ωB97M-V": -17.9, "PW6B95-D3(BJ)": -17.5, "PBE0-D3(BJ)": -17.8, "r²SCAN-D4": -18.1}, {"member": "Ti(N(CH3)2)4 + SiH(NH2)3 → TiH(N(CH3)2)3 + Si(NH2)3(N(CH3)2)", "ωB97M-V": 18.6, "PW6B95-D3(BJ)": 25.8, "PBE0-D3(BJ)": 28.6, "r²SCAN-D4": 31.4}, {"member": "WCl5 + SiH(NH2)3 → WHCl4 + SiCl(NH2)3", "note": "Its own record has doubts.", "ωB97M-V": -38.6, "PW6B95-D3(BJ)": -26.8, "PBE0-D3(BJ)": -31.4, "r²SCAN-D4": -25.5}, {"member": "WF6 + SiH(NH2)3 → WHF5 + SiF(NH2)3", "note": "Its own record has doubts.", "ωB97M-V": 1.3, "PW6B95-D3(BJ)": 4.2, "PBE0-D3(BJ)": 7.5, "r²SCAN-D4": 16.2}, {"member": "Zr(N(CH3)2)4 + SiH(NH2)3 → ZrH(N(CH3)2)3 + Si(NH2)3(N(CH3)2)", "note": "Its own record has doubts.", "ωB97M-V": 18.6, "PW6B95-D3(BJ)": 24.5, "PBE0-D3(BJ)": 25.9, "r²SCAN-D4": 26.0}], "agreement": {"margin": 4.0, "all methods": {"on_each_member's_sign": {"agree": 53, "disagree": 0, "too_close_to_tell": 7}, "on_each_pair's_order": {"agree": 1670, "disagree": 21, "too_close_to_tell": 79}}, "PW6B95-D3(BJ) against ωB97M-V": {"on_each_member's_sign": {"agree": 54, "disagree": 0, "too_close_to_tell": 6}, "on_each_pair's_order": {"agree": 1699, "disagree": 4, "too_close_to_tell": 67}, "mean_difference": 6.65, "mean_absolute_difference_as_percent_of_the_mean_size": 6.7, "mean_absolute_difference_in_changes_between_members_as_percent_of_their_mean_size": 4.4}, "PBE0-D3(BJ) against ωB97M-V": {"on_each_member's_sign": {"agree": 55, "disagree": 0, "too_close_to_tell": 5}, "on_each_pair's_order": {"agree": 1704, "disagree": 2, "too_close_to_tell": 64}, "mean_difference": 2.38, "mean_absolute_difference_as_percent_of_the_mean_size": 4.2, "mean_absolute_difference_in_changes_between_members_as_percent_of_their_mean_size": 3.9}, "r²SCAN-D4 against ωB97M-V": {"on_each_member's_sign": {"agree": 53, "disagree": 0, "too_close_to_tell": 7}, "on_each_pair's_order": {"agree": 1679, "disagree": 20, "too_close_to_tell": 71}, "mean_difference": 4.09, "mean_absolute_difference_as_percent_of_the_mean_size": 7.8, "mean_absolute_difference_in_changes_between_members_as_percent_of_their_mean_size": 8.4}}}, {"quantity": "the enthalpy of the fastest path's highest saddle over the free reactants at 298 K, in kJ/mol", "methods_and_checks": ["Single points in def2-TZVPD in PySCF, on ωB97X-D3(BJ) structures (or in a few cases ωB97X-V's) that the learned potential OrbMol-v2 proposed, with harmonic thermal terms. Each is one reaction of free molecules in the gas, which was listed by rule, and the pair may react faster in another way. Against measurements on small molecules, ωB97M-V missed three of our five marks. Its reaction enthalpies are off by 7 kJ/mol on average (8%) in 27 cases with no transition metal, which passed, and by 20 (24%) in 14 with one, which missed. Its 16 rates of abstraction are off threefold on average, which passed. Its 12 other rates are off twentyfold, and their changes between like cases by 106%, which missed. The worst are its only two of transition metals: Ti(NMe2)4 with NH3 is ten million times too slow, for no known reason, and Fe(CO)4 with H2, which changes spin, 20,000 times too fast. Its 20 activation energies are off by 7 kJ/mol (42%), which missed. In that order CCSD(T), which lacks that Ti case, is off by 6%, 16%, elevenfold, eightfold and 21%. Four more cases have no calculated rate. Nearly all the rates are of silanes and germanes, and none is of Mo, W, Ru, Rh or Ir, nor of an exchange between centres, a silylation, an addition to an oxo or a transfer of O. The second reactant is a small molecule that stands for one site of a surface, and its other groups only cap the bonds that would go on into the solid. It's free in the gas, so it lacks the solid's stiffness, crowding and neighbouring sites, and a cap that bends round and binds can set a value or a trend. Each molecule is taken as a monomer, though some dimerise, as many of Al's do. No site's model was checked against a measurement on a surface. So a small difference between two sites may be chance."], "members": [{"member": "Al(CH3)3 + SiH(NH2)3 → AlH(CH3)2 + Si(CH3)(NH2)3", "note": "The highest saddle is also held by another of the model's groups (Al–N 1.93 Å, order 0.69). Unless that is a neighbouring group of the site itself, a surface may not offer it, so the saddle may lie too low.", "ωB97M-V": 36.1, "PW6B95-D3(BJ)": 27.3, "PBE0-D3(BJ)": 26.0, "r²SCAN-D4": 29.9}, {"member": "Al(CH3CH(CH3)O)(CH3)2 + SiH(NH2)3 → AlH(CH3)2 + Si(NH2)3(OCH(CH3)2)", "note": "Its own record has doubts.", "ωB97M-V": -11.3, "PW6B95-D3(BJ)": -17.6, "PBE0-D3(BJ)": -16.3, "r²SCAN-D4": -16.2}, {"member": "Al(CH3CH(CH3)O)(CH3)2 + SiH(NH2)3 → AlH(CH3CH(CH3)O)(CH3) + Si(CH3)(NH2)3", "note": "The highest saddle is also held by another of the model's groups (Al–N 1.94 Å, order 0.72). Unless that is a neighbouring group of the site itself, a surface may not offer it, so the saddle may lie too low.", "ωB97M-V": 37.7, "PW6B95-D3(BJ)": 26.4, "PBE0-D3(BJ)": 27.1, "r²SCAN-D4": 31.3}, {"member": "C6H5NH2 + SiH(NH2)3 → H2 + Si(NH2)3(NHC6H5)", "ωB97M-V": 135.8, "PW6B95-D3(BJ)": 137.9, "PBE0-D3(BJ)": 124.8, "r²SCAN-D4": 124.9}, {"member": "CH3C(O)OH + SiH(NH2)3 → H2 + Si(NH2)3(OC(O)(CH3))", "ωB97M-V": 68.6, "PW6B95-D3(BJ)": 68.6, "PBE0-D3(BJ)": 61.2, "r²SCAN-D4": 54.0}, {"member": "CH3CH2OH + SiH(NH2)3 → H2 + Si(NH2)3(OCH2CH3)", "ωB97M-V": 99.2, "PW6B95-D3(BJ)": 101.8, "PBE0-D3(BJ)": 94.6, "r²SCAN-D4": 87.8}, {"member": "CH3CH2SH + SiH(NH2)3 → H2 + Si(NH2)3(SCH2CH3)", "ωB97M-V": 154.2, "PW6B95-D3(BJ)": 143.9, "PBE0-D3(BJ)": 132.6, "r²SCAN-D4": 126.5}, {"member": "CoCp(CO)2 + SiH(NH2)3 → CoH(CO)2 + Si(NH2)3(cyclo[CHCHCHCHCH]) (Cp is cyclopentadienyl, C5H5) (CoH(CO)2 as a triplet)", "note": "The highest saddle is also held by another of the model's groups (Co–N 2.14 Å, order 0.36). Unless that is a neighbouring group of the site itself, a surface may not offer it, so the saddle may lie too low. Its own record has other doubts.", "ωB97M-V": 115.0, "PW6B95-D3(BJ)": 116.8, "PBE0-D3(BJ)": 111.7, "r²SCAN-D4": 155.3}, {"member": "CoCp2 + SiH(NH2)3 → CoHCp + Si(NH2)3(cyclo[CHCHCHCHCH]) (Cp is cyclopentadienyl, C5H5) (CoHCp as a quartet)", "note": "The highest saddle is also held by another of the model's groups (Co–N 2.11 Å, order 0.45). Unless that is a neighbouring group of the site itself, a surface may not offer it, so the saddle may lie too low. Its own record has other doubts.", "ωB97M-V": 91.6, "PW6B95-D3(BJ)": 95.5, "PBE0-D3(BJ)": 78.1, "r²SCAN-D4": 127.9}, {"member": "H2O + SiH(NH2)3 → H2 + Si(OH)(NH2)3", "ωB97M-V": 115.7, "PW6B95-D3(BJ)": 117.1, "PBE0-D3(BJ)": 110.0, "r²SCAN-D4": 103.1}, {"member": "HCl + SiH(NH2)3 → H2 + SiCl(NH2)3", "ωB97M-V": 86.6, "PW6B95-D3(BJ)": 79.6, "PBE0-D3(BJ)": 73.5, "r²SCAN-D4": 66.7}, {"member": "HF + SiH(NH2)3 → H2 + SiF(NH2)3", "ωB97M-V": 76.1, "PW6B95-D3(BJ)": 74.5, "PBE0-D3(BJ)": 71.7, "r²SCAN-D4": 56.9}, {"member": "HN(CH3)2 + SiH(NH2)3 → H2 + Si(NH2)3(N(CH3)2)", "ωB97M-V": 104.4, "PW6B95-D3(BJ)": 108.6, "PBE0-D3(BJ)": 95.4, "r²SCAN-D4": 92.8}, {"member": "Hf(CH3)2Cp2 + SiH(NH2)3 → HfH(CH3)2Cp + Si(NH2)3(cyclo[CHCHCHCHCH]) (Cp is cyclopentadienyl, C5H5)", "note": "The highest saddle is also held by another of the model's groups (Hf–N 2.37 Å, order 0.48). Unless that is a neighbouring group of the site itself, a surface may not offer it, so the saddle may lie too low.", "ωB97M-V": 140.9, "PW6B95-D3(BJ)": 131.0, "PBE0-D3(BJ)": 130.3, "r²SCAN-D4": 134.1}, {"member": "Hf(CH3)2Cp2 + SiH(NH2)3 → HfH(CH3)Cp2 + Si(CH3)(NH2)3 (Cp is cyclopentadienyl, C5H5)", "ωB97M-V": 76.8, "PW6B95-D3(BJ)": 61.2, "PBE0-D3(BJ)": 63.4, "r²SCAN-D4": 67.8}, {"member": "Hf(CH3O)(MeCp)2(CH3) + SiH(NH2)3 → HfH(CH3O)(MeCp)(CH3) + Si(NH2)3(cyclo[C(CH3)CHCHCHCH]) (MeCp is methylcyclopentadienyl, C6H7)", "note": "The highest saddle is also held by another of the model's groups (Hf–N 2.31 Å, order 0.53). Unless that is a neighbouring group of the site itself, a surface may not offer it, so the saddle may lie too low.", "ωB97M-V": 159.7, "PW6B95-D3(BJ)": 148.1, "PBE0-D3(BJ)": 147.3, "r²SCAN-D4": 147.5}, {"member": "Hf(CH3O)(MeCp)2(CH3) + SiH(NH2)3 → HfH(CH3O)(MeCp)2 + Si(CH3)(NH2)3 (MeCp is methylcyclopentadienyl, C6H7)", "ωB97M-V": 90.5, "PW6B95-D3(BJ)": 77.0, "PBE0-D3(BJ)": 79.7, "r²SCAN-D4": 82.7}, {"member": "Hf(CH3O)(MeCp)2(CH3) + SiH(NH2)3 → HfH(MeCp)2(CH3) + Si(NH2)3(OCH3) (MeCp is methylcyclopentadienyl, C6H7)", "note": "Its own record has doubts.", "ωB97M-V": 11.3, "PW6B95-D3(BJ)": 7.6, "PBE0-D3(BJ)": 16.2, "r²SCAN-D4": 20.7}, {"member": "Hf(CH3O)3Cp + SiH(NH2)3 → HfH(CH3O)2Cp + Si(NH2)3(OCH3) (Cp is cyclopentadienyl, C5H5)", "note": "The highest saddle is also held by another of the model's groups (Hf–N 2.37 Å, order 0.43). Unless that is a neighbouring group of the site itself, a surface may not offer it, so the saddle may lie too low. Its own record has other doubts.", "ωB97M-V": -10.7, "PW6B95-D3(BJ)": -14.8, "PBE0-D3(BJ)": -7.1, "r²SCAN-D4": -6.9}, {"member": "Hf(CH3O)3Cp + SiH(NH2)3 → HfH(CH3O)3 + Si(NH2)3(cyclo[CHCHCHCHCH]) (Cp is cyclopentadienyl, C5H5)", "note": "The highest saddle is also held by another of the model's groups (Hf–N 2.33 Å, order 0.42). Unless that is a neighbouring group of the site itself, a surface may not offer it, so the saddle may lie too low.", "ωB97M-V": 97.2, "PW6B95-D3(BJ)": 93.4, "PBE0-D3(BJ)": 87.9, "r²SCAN-D4": 89.6}, {"member": "Hf(MeCp)2(CH3)2 + SiH(NH2)3 → HfH(MeCp)(CH3)2 + Si(NH2)3(cyclo[C(CH3)CHCHCHCH]) (MeCp is methylcyclopentadienyl, C6H7)", "note": "The highest saddle is also held by another of the model's groups (Hf–N 2.30 Å, order 0.51). Unless that is a neighbouring group of the site itself, a surface may not offer it, so the saddle may lie too low.", "ωB97M-V": 162.5, "PW6B95-D3(BJ)": 150.4, "PBE0-D3(BJ)": 147.5, "r²SCAN-D4": 149.0}, {"member": "Hf(MeCp)2(CH3)2 + SiH(NH2)3 → HfH(MeCp)2(CH3) + Si(CH3)(NH2)3 (MeCp is methylcyclopentadienyl, C6H7)", "ωB97M-V": 74.3, "PW6B95-D3(BJ)": 55.8, "PBE0-D3(BJ)": 61.0, "r²SCAN-D4": 66.9}, {"member": "Hf(N(CH3)2)3Cp + SiH(NH2)3 → HfH(N(CH3)2)2Cp + Si(NH2)3(N(CH3)2) (Cp is cyclopentadienyl, C5H5)", "ωB97M-V": 18.8, "PW6B95-D3(BJ)": 15.8, "PBE0-D3(BJ)": 24.5, "r²SCAN-D4": 29.0}, {"member": "Hf(N(CH3)2)3Cp + SiH(NH2)3 → HfH(N(CH3)2)3 + Si(NH2)3(cyclo[CHCHCHCHCH]) (Cp is cyclopentadienyl, C5H5)", "note": "The highest saddle is also held by another of the model's groups (Hf–N 2.35 Å, order 0.46). Unless that is a neighbouring group of the site itself, a surface may not offer it, so the saddle may lie too low.", "ωB97M-V": 125.4, "PW6B95-D3(BJ)": 117.8, "PBE0-D3(BJ)": 113.7, "r²SCAN-D4": 116.1}, {"member": "Hf(N(CH3)2)4 + SiH(NH2)3 → HfH(N(CH3)2)3 + Si(NH2)3(N(CH3)2)", "note": "Its path has no saddle, so no barrier was found beyond the reaction's own enthalpy."}, {"member": "HfCl4 + SiH(NH2)3 → HfHCl3 + SiCl(NH2)3", "note": "The highest saddle is also held by another of the model's groups (Hf–N 2.33 Å, order 0.43). Unless that is a neighbouring group of the site itself, a surface may not offer it, so the saddle may lie too low. Its own record has other doubts.", "ωB97M-V": -7.0, "PW6B95-D3(BJ)": -7.1, "PBE0-D3(BJ)": -6.3, "r²SCAN-D4": 3.9}, {"member": "HfCp2Cl2 + SiH(NH2)3 → HfHCp2Cl + SiCl(NH2)3 (Cp is cyclopentadienyl, C5H5)", "ωB97M-V": 76.4, "PW6B95-D3(BJ)": 71.2, "PBE0-D3(BJ)": 73.2, "r²SCAN-D4": 80.4}, {"member": "HfCp2Cl2 + SiH(NH2)3 → HfHCpCl2 + Si(NH2)3(cyclo[CHCHCHCHCH]) (Cp is cyclopentadienyl, C5H5)", "ωB97M-V": 167.4, "PW6B95-D3(BJ)": 162.6, "PBE0-D3(BJ)": 153.7, "r²SCAN-D4": 152.4}, {"member": "HfCpCl3 + SiH(NH2)3 → HfHCl3 + Si(NH2)3(cyclo[CHCHCHCHCH]) (Cp is cyclopentadienyl, C5H5)", "note": "The highest saddle is also held by another of the model's groups (Hf–N 2.27 Å, order 0.54). Unless that is a neighbouring group of the site itself, a surface may not offer it, so the saddle may lie too low.", "ωB97M-V": 130.1, "PW6B95-D3(BJ)": 121.1, "PBE0-D3(BJ)": 114.3, "r²SCAN-D4": 114.2}, {"member": "HfCpCl3 + SiH(NH2)3 → HfHCpCl2 + SiCl(NH2)3 (Cp is cyclopentadienyl, C5H5)", "note": "The highest saddle is also held by another of the model's groups (Hf–N 2.34 Å, order 0.42). Unless that is a neighbouring group of the site itself, a surface may not offer it, so the saddle may lie too low.", "ωB97M-V": 6.9, "PW6B95-D3(BJ)": 1.8, "PBE0-D3(BJ)": 7.0, "r²SCAN-D4": 17.0}, {"member": "HfI4 + SiH(NH2)3 → HfHI3 + SiI(NH2)3", "note": "The highest saddle is also held by another of the model's groups (Hf–N 2.34 Å, order 0.44). Unless that is a neighbouring group of the site itself, a surface may not offer it, so the saddle may lie too low. Its own record has other doubts.", "ωB97M-V": -5.2, "PW6B95-D3(BJ)": -5.8, "PBE0-D3(BJ)": -5.7, "r²SCAN-D4": 14.0}, {"member": "Mo(MeCp)(CO)2(NO) + SiH(NH2)3 → MoH(CO)2(NO) + Si(NH2)3(cyclo[C(CH3)CHCHCHCH]) (MeCp is methylcyclopentadienyl, C6H7)", "note": "The highest saddle is also held by another of the model's groups (Mo–N 2.25 Å, order 0.40). Unless that is a neighbouring group of the site itself, a surface may not offer it, so the saddle may lie too low.", "ωB97M-V": 153.5, "PW6B95-D3(BJ)": 142.8, "PBE0-D3(BJ)": 136.7, "r²SCAN-D4": 135.3}, {"member": "MoCl5 + SiH(NH2)3 → MoHCl4 + SiCl(NH2)3", "note": "Its own record has doubts.", "ωB97M-V": -10.1, "PW6B95-D3(BJ)": -14.7, "PBE0-D3(BJ)": -15.3, "r²SCAN-D4": -10.0}, {"member": "MoF6 + SiH(NH2)3 → MoHF5 + SiF(NH2)3", "ωB97M-V": 27.9, "PW6B95-D3(BJ)": 15.6, "PBE0-D3(BJ)": 25.3, "r²SCAN-D4": 19.3}, {"member": "MoH2Cp2 + SiH(NH2)3 → MoH3Cp + Si(NH2)3(cyclo[CHCHCHCHCH]) (Cp is cyclopentadienyl, C5H5) (MoH3Cp as a triplet)", "note": "The highest saddle is also held by another of the model's groups (Mo–N 2.24 Å, order 0.43). Unless that is a neighbouring group of the site itself, a surface may not offer it, so the saddle may lie too low. Its own record has other doubts.", "ωB97M-V": 209.7, "PW6B95-D3(BJ)": 203.9, "PBE0-D3(BJ)": 193.5, "r²SCAN-D4": 193.4}, {"member": "MoO2(acac)2 + SiH(NH2)3 → MoH(O)2(acac) + Si(NH2)3(OC(CH3)(CHC(O)(CH3))) (acac is acetylacetonate, C5H7O2)", "note": "Its own record has doubts.", "ωB97M-V": 101.0, "PW6B95-D3(BJ)": 100.3, "PBE0-D3(BJ)": 101.9, "r²SCAN-D4": 110.9}, {"member": "MoO2Br2 + SiH(NH2)3 → MoH(O)2Br + SiBr(NH2)3", "note": "The highest saddle is also held by another of the model's groups (Mo–N 2.40 Å, order 0.30). Unless that is a neighbouring group of the site itself, a surface may not offer it, so the saddle may lie too low.", "ωB97M-V": 19.9, "PW6B95-D3(BJ)": 13.0, "PBE0-D3(BJ)": 13.7, "r²SCAN-D4": 21.6}, {"member": "MoOF4 + SiH(NH2)3 → MoH(O)F3 + SiF(NH2)3", "note": "The highest saddle is also held by another of the model's groups (Mo–N 2.28 Å, order 0.51). Unless that is a neighbouring group of the site itself, a surface may not offer it, so the saddle may lie too low.", "ωB97M-V": 19.8, "PW6B95-D3(BJ)": 3.4, "PBE0-D3(BJ)": 14.8, "r²SCAN-D4": 10.0}, {"member": "NH3 + SiH(NH2)3 → H2 + Si(NH2)4", "ωB97M-V": 131.4, "PW6B95-D3(BJ)": 132.3, "PBE0-D3(BJ)": 120.4, "r²SCAN-D4": 118.4}, {"member": "Ru(C2H5)Cp(CO)2 + SiH(NH2)3 → RuH(C2H5)(CO)2 + Si(NH2)3(cyclo[CHCHCHCHCH]) (Cp is cyclopentadienyl, C5H5)", "note": "The highest saddle is also held by another of the model's groups (Ru–N 2.16 Å, order 0.40). Unless that is a neighbouring group of the site itself, a surface may not offer it, so the saddle may lie too low.", "ωB97M-V": 155.6, "PW6B95-D3(BJ)": 151.3, "PBE0-D3(BJ)": 137.0, "r²SCAN-D4": 138.2}, {"member": "Ru(C2H5)Cp(CO)2 + SiH(NH2)3 → RuHCp(CO)2 + Si(NH2)3(CH2CH3) (Cp is cyclopentadienyl, C5H5)", "note": "Its own record has doubts.", "ωB97M-V": 171.0, "PW6B95-D3(BJ)": 167.1, "PBE0-D3(BJ)": 162.0, "r²SCAN-D4": 157.8}, {"member": "Ru(EtCp)(dmpd) + SiH(NH2)3 → RuH(dmpd) + Si(NH2)3(cyclo[C(CH2CH3)CHCHCHCH]) (dmpd is 2,4-dimethylpentadienyl, C7H11) (EtCp is ethylcyclopentadienyl, C7H9)", "note": "The highest saddle is also held by another of the model's groups (Ru–N 2.16 Å, order 0.40). Unless that is a neighbouring group of the site itself, a surface may not offer it, so the saddle may lie too low.", "ωB97M-V": 178.0, "PW6B95-D3(BJ)": 167.4, "PBE0-D3(BJ)": 163.7, "r²SCAN-D4": 159.7}, {"member": "Ru(EtCp)2 + SiH(NH2)3 → RuH(EtCp) + Si(NH2)3(cyclo[C(CH2CH3)CHCHCHCH]) (EtCp is ethylcyclopentadienyl, C7H9)", "note": "The highest saddle is also held by another of the model's groups (Ru–N 2.15 Å, order 0.43). Unless that is a neighbouring group of the site itself, a surface may not offer it, so the saddle may lie too low.", "ωB97M-V": 218.2, "PW6B95-D3(BJ)": 209.9, "PBE0-D3(BJ)": 204.3, "r²SCAN-D4": 201.4}, {"member": "Ru(cyclo[CHCHCHCHN])(EtCp) + SiH(NH2)3 → RuH(EtCp) + Si(NH2)3(cyclo[NCHCHCHCH]) (EtCp is ethylcyclopentadienyl, C7H9)", "note": "The highest saddle is also held by another of the model's groups (Ru–N 2.19 Å, order 0.39). Unless that is a neighbouring group of the site itself, a surface may not offer it, so the saddle may lie too low.", "ωB97M-V": 53.6, "PW6B95-D3(BJ)": 58.2, "PBE0-D3(BJ)": 47.8, "r²SCAN-D4": 47.8}, {"member": "Ru(cyclo[CHCHCHCHN])(EtCp) + SiH(NH2)3 → RuH(cyclo[CHCHCHCHN]) + Si(NH2)3(cyclo[C(CH2CH3)CHCHCHCH]) (EtCp is ethylcyclopentadienyl, C7H9)", "note": "The highest saddle is also held by another of the model's groups (Ru–N 2.15 Å, order 0.43). Unless that is a neighbouring group of the site itself, a surface may not offer it, so the saddle may lie too low.", "ωB97M-V": 210.9, "PW6B95-D3(BJ)": 204.3, "PBE0-D3(BJ)": 195.5, "r²SCAN-D4": 190.0}, {"member": "Ru(dmpd)2 + SiH(NH2)3 → RuH(dmpd) + Si(NH2)3(CH(C(CH2)(CH3))2) (dmpd is 2,4-dimethylpentadienyl, C7H11)", "note": "The highest saddle is also held by another of the model's groups (Ru–N 2.22 Å, order 0.32). Unless that is a neighbouring group of the site itself, a surface may not offer it, so the saddle may lie too low.", "ωB97M-V": 152.2, "PW6B95-D3(BJ)": 154.0, "PBE0-D3(BJ)": 155.1, "r²SCAN-D4": 158.0}, {"member": "RuCp2 + SiH(NH2)3 → RuHCp + Si(NH2)3(cyclo[CHCHCHCHCH]) (Cp is cyclopentadienyl, C5H5)", "note": "The highest saddle is also held by another of the model's groups (Ru–N 2.17 Å, order 0.42). Unless that is a neighbouring group of the site itself, a surface may not offer it, so the saddle may lie too low.", "ωB97M-V": 214.3, "PW6B95-D3(BJ)": 212.6, "PBE0-D3(BJ)": 197.8, "r²SCAN-D4": 194.8}, {"member": "Si(CH3)2(N(CH3)2)2 + SiH(NH2)3 → SiH(CH3)2(N(CH3)2) + Si(NH2)3(N(CH3)2)", "ωB97M-V": 87.0, "PW6B95-D3(BJ)": 83.7, "PBE0-D3(BJ)": 83.3, "r²SCAN-D4": 85.9}, {"member": "Si(CH3)3(N(CH3)2) + SiH(NH2)3 → SiH(CH3)3 + Si(NH2)3(N(CH3)2)", "ωB97M-V": 94.9, "PW6B95-D3(BJ)": 90.9, "PBE0-D3(BJ)": 90.0, "r²SCAN-D4": 92.8}, {"member": "Si(CH3)3(NHSi(CH3)3) + SiH(NH2)3 → SiH(CH3)3 + Si(CH3)3(NHSi(NH2)3)", "ωB97M-V": 128.0, "PW6B95-D3(BJ)": 121.5, "PBE0-D3(BJ)": 120.9, "r²SCAN-D4": 127.1}, {"member": "Si(CH3)3(OCH3) + SiH(NH2)3 → SiH(CH3)3 + Si(NH2)3(OCH3)", "ωB97M-V": 103.7, "PW6B95-D3(BJ)": 98.7, "PBE0-D3(BJ)": 97.9, "r²SCAN-D4": 100.1}, {"member": "SiCl(CH3)3 + SiH(NH2)3 → SiH(CH3)3 + SiCl(NH2)3", "ωB97M-V": 141.2, "PW6B95-D3(BJ)": 133.5, "PBE0-D3(BJ)": 133.7, "r²SCAN-D4": 133.4}, {"member": "SiCl3(CH2CH2CH3) + SiH(NH2)3 → SiHCl2(CH2CH2CH3) + SiCl(NH2)3", "ωB97M-V": 123.7, "PW6B95-D3(BJ)": 113.0, "PBE0-D3(BJ)": 112.9, "r²SCAN-D4": 114.5}, {"member": "Ti(N(CH3)2)4 + SiH(NH2)3 → TiH(N(CH3)2)3 + Si(NH2)3(N(CH3)2)", "ωB97M-V": 52.1, "PW6B95-D3(BJ)": 46.5, "PBE0-D3(BJ)": 50.2, "r²SCAN-D4": 52.8}, {"member": "WCl5 + SiH(NH2)3 → WHCl4 + SiCl(NH2)3", "note": "The highest saddle is also held by another of the model's groups (W–N 2.20 Å, order 0.57). Unless that is a neighbouring group of the site itself, a surface may not offer it, so the saddle may lie too low. Its own record has other doubts.", "ωB97M-V": 3.5, "PW6B95-D3(BJ)": -3.0, "PBE0-D3(BJ)": 0.0, "r²SCAN-D4": 14.3}, {"member": "WF6 + SiH(NH2)3 → WHF5 + SiF(NH2)3", "note": "Its own record has doubts.", "ωB97M-V": 48.3, "PW6B95-D3(BJ)": 37.5, "PBE0-D3(BJ)": 45.6, "r²SCAN-D4": 39.4}, {"member": "Zr(N(CH3)2)4 + SiH(NH2)3 → ZrH(N(CH3)2)3 + Si(NH2)3(N(CH3)2)", "note": "The highest saddle is also held by another of the model's groups (Zr–N 2.42 Å, order 0.36). Unless that is a neighbouring group of the site itself, a surface may not offer it, so the saddle may lie too low. Its own record has other doubts.", "ωB97M-V": -45.5, "PW6B95-D3(BJ)": -50.7, "PBE0-D3(BJ)": -40.8, "r²SCAN-D4": -33.6}], "agreement": {"margin": 4.0, "all methods": {"on_each_member's_sign": {"agree": 51, "disagree": 1, "too_close_to_tell": 4}, "on_each_pair's_order": {"agree": 1390, "disagree": 48, "too_close_to_tell": 102}}, "PW6B95-D3(BJ) against ωB97M-V": {"on_each_member's_sign": {"agree": 53, "disagree": 0, "too_close_to_tell": 3}, "on_each_pair's_order": {"agree": 1462, "disagree": 7, "too_close_to_tell": 71}, "mean_difference": -5.51, "mean_absolute_difference_as_percent_of_the_mean_size": 6.6, "mean_absolute_difference_in_changes_between_members_as_percent_of_their_mean_size": 8.0}, "PBE0-D3(BJ) against ωB97M-V": {"on_each_member's_sign": {"agree": 55, "disagree": 0, "too_close_to_tell": 1}, "on_each_pair's_order": {"agree": 1459, "disagree": 3, "too_close_to_tell": 78}, "mean_difference": -7.68, "mean_absolute_difference_as_percent_of_the_mean_size": 8.9, "mean_absolute_difference_in_changes_between_members_as_percent_of_their_mean_size": 9.7}, "r²SCAN-D4 against ωB97M-V": {"on_each_member's_sign": {"agree": 53, "disagree": 1, "too_close_to_tell": 2}, "on_each_pair's_order": {"agree": 1414, "disagree": 35, "too_close_to_tell": 91}, "mean_difference": -4.93, "mean_absolute_difference_as_percent_of_the_mean_size": 12.1, "mean_absolute_difference_in_changes_between_members_as_percent_of_their_mean_size": 18.3}}}]}